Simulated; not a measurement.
{"material": "Fm-3m LaMg₃(100) on Pnma YScO₃(100)", "family": "metals on semiconductors and insulators", "design": {"substrate": "YScO3", "film": "LaMg3", "fit": 1}, "method": "One abrupt interface between two stoichiometric slabs in vacuum, at 0 K, with the film strained to the substrate. Indices are on the axes of each space group's standard setting. Each crystal was relaxed beforehand in r²SCAN+rVV10 in VASP. The learned potential PET-MAD ranked its faces and endings, and with D3 chose the arrangement, and but for magnetic metals and some other magnets set the film's thinning and inner displacements and each slab's far face, which DFT holds as they are. r²SCAN+rVV10 in our DFT code (PAW, 480 eV, dipole correction) relaxed up to 6 Å on each side of the interface, and the same atoms of each slab alone, for up to three pairs of endings. The values are those of the pair with the highest work of separation less the cost of its two cuts, which is the potential's less what the bare slabs gain in DFT. Band edges are those of the unstrained bulk crystals in HSE06, plus any spin–orbit shift from r²SCAN in VASP, lined up by the atoms' potentials in each slab's middle, and followed to the interface along any field there.", "check_against_measurements": {"summary": "The barriers were compared with published measurements on 249 pairs, whatever face was measured and with a pair's two barriers related by its measured gap, and were 0.45 eV off for electrons and 0.53 for holes (root mean square), with the largest misses on wide gaps. Their differences between two substrates under one metal beat predicting none, though for electrons only narrowly without the gaps of over 5 eV, but those between two metals on one substrate didn't: they were 0.44 eV off against 0.38, though 70% of those measured at 0.2 eV or more had the right sign. The works were compared with those of 62 pairs, mostly from liquid drops on ceramics or glass and then raised by 28% (the median by which the solid metals' calculated surface energies exceed their liquids' measured surface tensions), and were 0.76 J/m² too high on average, most of all on nitrides, SiC and diamond, and their differences were worse than predicting none (1.04 against 0.54 J/m²). The dipole is unchecked. Where two metals' barriers were calculated to differ by 0.65 eV or more, the measured difference was typically a third of that, so a ranking of metals is the calculation's, and may not hold in real contacts. The 25 electron barriers that were calculated at 0.6 eV or less, with 1.5 eV or more for holes, were 0.5 eV too low on average. About a fifth of the library was added after this comparison: most of its magnets, ordered alloys and semimetals, every crystal of over 24 atoms, and those with Pr, Nd or a noble gas. Eleven electron barriers with those metals, seven of them Cr's, were then 0.77 eV off, or 0.43 without Cr on BN, which was 2.2 eV too low. Three more were stopped unfinished.", "properties": {"electron barrier": {"bar": "missed, with an error in a change of substrate of 0.63 eV, against a bar of 0.40 and 1.31 for predicting no change", "least_change_taken_as_resolved": "0.65 eV"}, "hole barrier": {"bar": "missed, with an error in a change of substrate of 0.80 eV, against a bar of 0.40 and 1.71 for predicting no change", "least_change_taken_as_resolved": "0.8 eV"}}, "failed": {"a barrier's change between two metals on one substrate": "an error of 0.44 eV, against a bar of 0.40 and 0.38 for predicting no change", "work of separation": "an error in a change of 1.04 J/m², against a bar of 0.45 and 0.54 for predicting no change"}}, "known_limit": "Against measurements of liquid metals on crystals with a gap, this method's works of separation did worse than predicting no change. They are those of ideal, clean faces, and can be many times the measured ones, above all on diamond, SiC and nitrides.", "warnings": ["Nothing tests how far the two crystals would react in time, or whether this interface could be grown. Other faces, endings or oxygen contents can give very different values."], "substrate": {"formula": "YScO3", "space_group": "Pnma", "lattice_lengths_A": [5.715, 7.888, 5.417], "face": "(100)", "cells_in_the_ending": 1, "outer_planes_before_relaxing": "O₂, YO at 0.8 Å, Sc₂ at 1.1 Å, YO at 1.4 Å", "on_the_relaxed_bare_face": "each element's outermost atom lies at a depth of 0.0 Å for O, 0.7 Å for Y and 0.9 Å for Sc", "hse06_gap_eV": 6.3, "r2scan_rvv10_gap_without_spin_orbit_coupling_eV": 5.03, "spin_orbit_coupling_included": true, "bare_ionisation_energy_eV": 7.09, "bare_electron_affinity_eV": 0.79}, "film": {"formula": "LaMg3", "space_group": "Fm-3m", "lattice_lengths_A": [7.47, 7.47, 7.47], "face": "(100)", "cells_in_the_ending": 1, "outer_planes_before_relaxing": "LaMg, Mg₂ at 1.9 Å", "on_the_relaxed_bare_face": "each element's outermost atom lies at a depth of 0.0 Å for La and 0.2 Å for Mg", "note": "The lattice lengths are the unstrained crystal's, and the bare levels the strained film's.", "bare_work_function_eV": 3.15}, "fit": "3 cells of LaMg₃(100) on 2 of YScO₃(100), with [011] along [001], in 85.5 Å² and 188 atoms; the film is strained by +2.6% and −0.4% in the plane and −0.9% along its normal", "values": {"electron_barrier_eV": 1.63, "hole_barrier_eV": 4.67, "work_of_separation_J_per_m2": 1.34, "shortest_distance_across_A": 2.16, "interface_dipole_eV": 0.73}, "standard_errors": {}, "definitions": {"electron_barrier_eV": "The substrate's conduction edge less the Fermi level.", "hole_barrier_eV": "The Fermi level less the substrate's valence edge.", "work_of_separation_J_per_m2": "The energy to part the interface into two relaxed slabs, with the film still strained.", "shortest_distance_across_A": "The shortest distance between an atom of the substrate and one of the film.", "interface_dipole_eV": "How far joining raises the film's levels against the substrate's, from where a common vacuum level puts them."}, "search": ["the learned potential PET-MAD, with D3's dispersion, relaxed 32 placings of 2 pairs of endings, and has a work of separation of 1.56 J/m² for this one", "YScO₃ ends, before relaxing and in one cell of its face, in O₂, YO at 0.8 Å, Sc₂ at 1.1 Å, YO at 1.4 Å", "LaMg₃ ends, before relaxing and in one cell of its face, in LaMg, Mg₂ at 1.9 Å"], "other_endings": ["in the same DFT with LaMg₃ ending in Mg₂, LaMg at 1.9 Å, which ranks 0.16 J/m² behind: electron barrier 1.58 eV, hole barrier 4.73 eV, dipole +1.02 eV and work of separation 1.18 J/m², with a bare work function of 3.39 eV for LaMg₃ and Mg–O nearest across (its joined cell's furthest atom, of Mg, moved 2.20 Å; less sure, for a rearranged joined cell and a slab that may have changed form)"], "bonding": "shortest distance across 2.16 Å (Mg–O, the film's atom first); contacts within 1.17 times their covalent radii and 0.7 Å of both atoms' shortest: Mg–O 2.3 per nm² at 2.16 Å, La–O 8.2 per nm² at 2.33–2.79 Å, Mg–Y 1.2 per nm² at 3.20 Å, La–Sc 2.3 per nm² at 3.46 Å", "structure": {"cell_A": [[5.417, 0.0, 0.0], [0.0, 15.777, 0.0], [0.0, 0.0, 48.0]], "symbols": "O O Y O Sc Sc O Y O O O O Y O Sc Sc O Y O O O O Y O Sc Sc O Y O O O O Y O Sc Sc O Y O O O O Y O Sc Sc O Y O O O O Y O Sc Sc O Y O O O O Y O Sc Sc O Y O O O O Y O Sc Sc O Y O O O O Y O Sc Sc O Y O O O O Y O Sc Sc O Y O O O O Y O Sc Sc O Y O O O O Y O Sc Sc O Y O O O O Y O Sc Sc O Y O O O O Y O Sc Sc O Y O O Mg Mg La Mg Mg Mg La Mg Mg Mg La Mg Mg Mg La Mg Mg Mg La Mg Mg Mg La Mg Mg Mg La Mg Mg Mg La Mg Mg Mg La Mg Mg Mg La Mg Mg Mg La Mg Mg Mg La Mg", "substrate_atoms": 140, "positions_from_the_learned_potential_A": [[3.43, 3.81, 7.15], [3.43, 0.14, 7.15], [2.8, 5.92, 7.82], [0.57, 1.97, 7.59], [5.25, 0.12, 8.0], [5.25, 3.83, 8.0], [4.91, 5.92, 8.16], [2.65, 1.98, 8.16], [1.57, 4.49, 9.1], [1.57, 7.35, 9.1], [4.4, 3.44, 9.75], [4.4, 0.51, 9.75], [0.15, 5.92, 10.42], [1.99, 1.97, 10.42], [2.67, 0.02, 10.79], [2.67, 3.92, 10.79], [3.39, 5.92, 11.03], [5.3, 1.97, 11.18], [1.04, 4.48, 11.93], [1.05, 7.35, 11.93], [3.73, 3.41, 12.54], [3.73, 0.53, 12.54], [2.61, 5.92, 13.28], [0.7, 1.97, 13.32], [0.0, 0.0, 13.65], [0.0, 3.94, 13.65], [4.71, 5.92, 13.97], [2.81, 1.97, 14.01], [1.68, 4.48, 14.75], [1.68, 7.36, 14.75], [4.39, 3.41, 15.4], [4.39, 0.53, 15.4], [0.1, 5.92, 16.14], [2.01, 1.97, 16.18], [2.71, 0.0, 16.5], [2.71, 3.94, 16.5], [3.41, 5.92, 16.83], [5.31, 1.97, 16.87], [1.03, 4.48, 17.6], [1.03, 7.36, 17.6], [3.73, 3.41, 18.26], [3.73, 0.53, 18.26], [2.61, 5.92, 19.0], [0.7, 1.97, 19.03], [0.0, 0.0, 19.36], [0.0, 3.94, 19.36], [4.71, 5.92, 19.69], [2.81, 1.97, 19.72], [1.68, 4.48, 20.46], [1.68, 7.36, 20.46], [4.35, 3.42, 21.09], [4.36, 0.52, 21.1], [0.1, 5.97, 21.82], [2.03, 1.97, 21.88], [2.69, 15.76, 22.17], [2.69, 3.96, 22.17], [3.42, 5.91, 22.57], [5.34, 1.98, 22.39], [0.94, 4.46, 23.23], [1.1, 7.35, 23.42], [3.58, 3.46, 24.0], [3.57, 0.48, 24.0], [2.63, 5.78, 24.71], [0.52, 1.97, 24.54], [5.34, 0.03, 24.89], [5.34, 3.91, 24.89], [4.71, 5.8, 25.53], [2.51, 1.97, 25.34], [1.65, 4.17, 25.95], [1.77, 7.22, 26.29], [3.43, 11.7, 7.15], [3.43, 8.03, 7.15], [2.8, 13.81, 7.82], [0.57, 9.86, 7.59], [5.25, 8.0, 8.0], [5.25, 11.72, 8.0], [4.91, 13.81, 8.16], [2.65, 9.86, 8.16], [1.57, 12.38, 9.1], [1.57, 15.23, 9.1], [4.4, 11.32, 9.75], [4.4, 8.39, 9.75], [0.15, 13.81, 10.42], [1.99, 9.86, 10.42], [2.67, 7.91, 10.79], [2.67, 11.81, 10.79], [3.39, 13.81, 11.03], [5.3, 9.86, 11.18], [1.04, 12.37, 11.93], [1.05, 15.24, 11.93], [3.73, 11.3, 12.54], [3.73, 8.42, 12.54], [2.61, 13.8, 13.28], [0.7, 9.86, 13.32], [0.0, 7.89, 13.65], [0.0, 11.83, 13.65], [4.71, 13.8, 13.97], [2.81, 9.86, 14.01], [1.68, 12.36, 14.75], [1.68, 15.24, 14.75], [4.39, 11.3, 15.4], [4.39, 8.42, 15.4], [0.1, 13.8, 16.14], [2.01, 9.86, 16.18], [2.71, 7.89, 16.5], [2.71, 11.83, 16.5], [3.41, 13.8, 16.83], [5.31, 9.86, 16.87], [1.03, 12.36, 17.6], [1.03, 15.24, 17.6], [3.73, 11.3, 18.26], [3.73, 8.42, 18.26], [2.61, 13.8, 19.0], [0.7, 9.86, 19.03], [0.0, 7.89, 19.36], [0.0, 11.83, 19.36], [4.71, 13.8, 19.69], [2.81, 9.86, 19.72], [1.68, 12.36, 20.46], [1.68, 15.24, 20.46], [4.43, 11.31, 21.19], [4.43, 8.42, 21.18], [0.1, 13.74, 21.82], [2.04, 9.86, 22.01], [2.74, 7.86, 22.22], [2.73, 11.85, 22.24], [3.42, 13.81, 22.58], [5.33, 9.87, 22.67], [1.08, 12.36, 23.42], [0.95, 15.24, 23.24], [3.85, 11.32, 24.0], [3.86, 8.38, 23.99], [2.61, 13.95, 24.72], [0.65, 9.86, 25.17], [0.06, 7.7, 25.19], [0.05, 12.02, 25.19], [4.7, 13.93, 25.54], [2.88, 9.83, 25.28], [1.75, 12.55, 26.31], [1.65, 15.56, 25.96], [3.41, 4.6, 40.85], [0.69, 1.97, 40.81], [3.41, 1.97, 38.88], [0.7, 4.6, 38.92], [0.7, 1.97, 37.1], [3.41, 4.6, 37.03], [0.7, 4.6, 35.27], [3.41, 1.97, 35.27], [3.41, 4.6, 33.45], [0.7, 1.97, 33.39], [3.53, 1.97, 31.6], [0.71, 4.6, 31.55], [1.09, 1.95, 29.58], [3.38, 4.58, 29.67], [0.67, 5.31, 27.74], [4.04, 1.97, 28.09], [3.41, 15.11, 40.85], [0.69, 12.48, 40.81], [3.41, 12.49, 38.88], [0.7, 15.11, 38.92], [0.7, 12.49, 37.1], [3.41, 15.12, 37.03], [0.7, 15.12, 35.27], [3.41, 12.49, 35.27], [3.41, 15.12, 33.45], [0.7, 12.49, 33.39], [3.35, 12.57, 31.58], [0.7, 15.11, 31.55], [0.63, 12.23, 30.02], [3.37, 15.14, 29.67], [0.66, 14.4, 27.73], [3.22, 12.16, 27.87], [3.41, 9.86, 40.85], [0.69, 7.23, 40.81], [3.41, 7.23, 38.88], [0.7, 9.85, 38.92], [0.7, 7.23, 37.1], [3.41, 9.86, 37.03], [0.7, 9.86, 35.27], [3.41, 7.23, 35.27], [3.41, 9.86, 33.45], [0.7, 7.23, 33.39], [3.35, 7.16, 31.58], [0.61, 9.86, 31.77], [0.63, 7.49, 30.02], [3.13, 9.86, 29.84], [0.37, 9.85, 27.82], [3.23, 7.56, 27.88]], "relaxed_positions_A": [[3.43, 3.81, 7.15], [3.43, 0.14, 7.15], [2.8, 5.92, 7.82], [0.57, 1.97, 7.59], [5.25, 0.12, 8.0], [5.25, 3.83, 8.0], [4.91, 5.92, 8.16], [2.65, 1.98, 8.16], [1.57, 4.49, 9.1], [1.57, 7.35, 9.1], [4.4, 3.44, 9.75], [4.4, 0.51, 9.75], [0.15, 5.92, 10.42], [1.99, 1.97, 10.42], [2.67, 0.02, 10.79], [2.67, 3.92, 10.79], [3.39, 5.92, 11.03], [5.3, 1.97, 11.18], [1.04, 4.48, 11.93], [1.05, 7.35, 11.93], [3.73, 3.41, 12.54], [3.73, 0.53, 12.54], [2.61, 5.92, 13.28], [0.7, 1.97, 13.32], [0.0, 0.0, 13.65], [0.0, 3.94, 13.65], [4.71, 5.92, 13.97], [2.81, 1.97, 14.01], [1.68, 4.48, 14.75], [1.68, 7.36, 14.75], [4.39, 3.41, 15.4], [4.39, 0.53, 15.4], [0.1, 5.92, 16.14], [2.01, 1.97, 16.18], [2.71, 0.0, 16.5], [2.71, 3.94, 16.5], [3.41, 5.92, 16.83], [5.31, 1.97, 16.87], [1.03, 4.48, 17.6], [1.03, 7.36, 17.6], [3.73, 3.41, 18.26], [3.73, 0.53, 18.26], [2.61, 5.92, 19.0], [0.7, 1.97, 19.03], [0.0, 0.0, 19.36], [0.0, 3.94, 19.36], [4.71, 5.92, 19.69], [2.81, 1.97, 19.72], [1.68, 4.48, 20.46], [1.68, 7.36, 20.46], [4.33, 3.41, 21.05], [4.33, 0.54, 21.05], [0.12, 6.02, 21.84], [2.01, 1.97, 21.86], [2.69, 15.76, 22.18], [2.69, 3.96, 22.18], [3.42, 5.92, 22.55], [5.31, 1.97, 22.4], [0.95, 4.48, 23.2], [1.08, 7.41, 23.39], [3.61, 3.43, 23.96], [3.61, 0.51, 23.96], [2.67, 5.77, 24.74], [0.56, 1.97, 24.5], [5.37, 0.04, 24.87], [5.37, 3.91, 24.87], [4.75, 5.78, 25.47], [2.53, 1.97, 25.38], [1.69, 4.12, 25.9], [1.8, 7.12, 26.28], [3.43, 11.7, 7.15], [3.43, 8.03, 7.15], [2.8, 13.81, 7.82], [0.57, 9.86, 7.59], [5.25, 8.0, 8.0], [5.25, 11.72, 8.0], [4.91, 13.81, 8.16], [2.65, 9.86, 8.16], [1.57, 12.38, 9.1], [1.57, 15.23, 9.1], [4.4, 11.32, 9.75], [4.4, 8.39, 9.75], [0.15, 13.81, 10.42], [1.99, 9.86, 10.42], [2.67, 7.91, 10.79], [2.67, 11.81, 10.79], [3.39, 13.81, 11.03], [5.3, 9.86, 11.18], [1.04, 12.37, 11.93], [1.05, 15.24, 11.93], [3.73, 11.3, 12.54], [3.73, 8.42, 12.54], [2.61, 13.8, 13.28], [0.7, 9.86, 13.32], [0.0, 7.89, 13.65], [0.0, 11.83, 13.65], [4.71, 13.8, 13.97], [2.81, 9.86, 14.01], [1.68, 12.36, 14.75], [1.68, 15.24, 14.75], [4.39, 11.3, 15.4], [4.39, 8.42, 15.4], [0.1, 13.8, 16.14], [2.01, 9.86, 16.18], [2.71, 7.89, 16.5], [2.71, 11.83, 16.5], [3.41, 13.8, 16.83], [5.31, 9.86, 16.87], [1.03, 12.36, 17.6], [1.03, 15.24, 17.6], [3.73, 11.3, 18.26], [3.73, 8.42, 18.26], [2.61, 13.8, 19.0], [0.7, 9.86, 19.03], [0.0, 7.89, 19.36], [0.0, 11.83, 19.36], [4.71, 13.8, 19.69], [2.81, 9.86, 19.72], [1.68, 12.36, 20.46], [1.68, 15.24, 20.46], [4.44, 11.31, 21.17], [4.44, 8.41, 21.17], [0.12, 13.7, 21.84], [2.04, 9.86, 21.98], [2.76, 7.9, 22.27], [2.76, 11.82, 22.28], [3.42, 13.8, 22.55], [5.35, 9.86, 22.76], [1.08, 12.31, 23.39], [0.95, 15.24, 23.2], [3.88, 11.32, 24.01], [3.88, 8.4, 24.01], [2.67, 13.95, 24.74], [0.69, 9.86, 25.2], [0.11, 7.69, 25.25], [0.11, 12.03, 25.25], [4.75, 13.94, 25.47], [2.93, 9.86, 25.38], [1.8, 12.61, 26.28], [1.69, 15.6, 25.9], [3.4, 4.6, 41.02], [0.68, 1.97, 40.97], [3.4, 1.97, 39.05], [0.69, 4.6, 39.09], [0.69, 1.97, 37.27], [3.4, 4.6, 37.2], [0.69, 4.6, 35.43], [3.4, 1.97, 35.43], [3.4, 4.6, 33.61], [0.69, 1.97, 33.55], [3.52, 1.97, 31.7], [0.71, 4.61, 31.68], [1.02, 1.97, 29.73], [3.4, 4.62, 29.75], [0.71, 5.13, 27.76], [3.97, 1.97, 28.23], [3.4, 15.11, 41.02], [0.68, 12.48, 40.97], [3.4, 12.49, 39.05], [0.69, 15.11, 39.09], [0.69, 12.49, 37.27], [3.4, 15.12, 37.2], [0.69, 15.12, 35.43], [3.4, 12.49, 35.43], [3.4, 15.12, 33.61], [0.69, 12.49, 33.55], [3.35, 12.49, 31.67], [0.71, 15.11, 31.69], [0.62, 12.31, 30.04], [3.4, 15.1, 29.75], [0.71, 14.59, 27.76], [3.19, 12.22, 27.88], [3.4, 9.86, 41.02], [0.68, 7.22, 40.97], [3.4, 7.23, 39.05], [0.69, 9.85, 39.09], [0.69, 7.23, 37.27], [3.4, 9.86, 37.2], [0.69, 9.86, 35.43], [3.4, 7.23, 35.43], [3.4, 9.86, 33.61], [0.69, 7.23, 33.55], [3.35, 7.23, 31.66], [0.57, 9.86, 31.85], [0.62, 7.41, 30.03], [2.99, 9.86, 29.81], [0.23, 9.86, 27.95], [3.19, 7.5, 27.88]], "largest_force_eV_per_A": 0.065}, "run_times": ["structure search with the learned potential PET-MAD and D3 (188 atoms): 320 s on 16 vCPUs (AMD EPYC).", "r²SCAN+rVV10 potentials and edges of a bulk crystal in our DFT code (20 atoms): 13 s on 16 vCPUs (AMD EPYC).", "HSE06 band edges of a bulk crystal in our DFT code (20 atoms): 14 s on 60 vCPUs (AMD EPYC).", "r²SCAN+rVV10 relaxation of a slab in our DFT code, 5 runs (48 to 188 atoms): 54 to 1,931 s each on 16 vCPUs (AMD EPYC).", "r²SCAN+rVV10 single point of a slab in our DFT code, 5 runs (48 to 188 atoms): 36 to 818 s each on 16 vCPUs (AMD EPYC, Intel Xeon)."]}